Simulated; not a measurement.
{"material": "Ccce AuSn₄(001) on Pbam Ca₂SnO₄(010)", "family": "metals on semiconductors and insulators", "design": {"substrate": "Ca2SnO4", "film": "AuSn4", "fit": 1}, "method": "One abrupt interface between two stoichiometric slabs in vacuum, at 0 K, with the film strained to the substrate. Indices are on the axes of each space group's standard setting. Each crystal was relaxed beforehand in r²SCAN+rVV10 in VASP. The learned potential PET-MAD ranked its faces and endings, and with D3 chose the arrangement, and but for magnetic metals and some other magnets set the film's thinning and inner displacements and each slab's far face, which DFT holds as they are. r²SCAN+rVV10 in our DFT code (PAW, 480 eV, dipole correction) relaxed up to 6 Å on each side of the interface, and the same atoms of each slab alone, for up to three pairs of endings. The values are those of the pair with the highest work of separation less the cost of its two cuts, which is the potential's less what the bare slabs gain in DFT. Band edges are those of the unstrained bulk crystals in HSE06, plus any spin–orbit shift from r²SCAN in VASP, lined up by the atoms' potentials in each slab's middle, and followed to the interface along any field there.", "check_against_measurements": {"summary": "The barriers were compared with published measurements on 249 pairs, whatever face was measured and with a pair's two barriers related by its measured gap, and were 0.45 eV off for electrons and 0.53 for holes (root mean square), with the largest misses on wide gaps. Their differences between two substrates under one metal beat predicting none, though for electrons only narrowly without the gaps of over 5 eV, but those between two metals on one substrate didn't: they were 0.44 eV off against 0.38, though 70% of those measured at 0.2 eV or more had the right sign. The works were compared with those of 62 pairs, mostly from liquid drops on ceramics or glass and then raised by 28% (the median by which the solid metals' calculated surface energies exceed their liquids' measured surface tensions), and were 0.76 J/m² too high on average, most of all on nitrides, SiC and diamond, and their differences were worse than predicting none (1.04 against 0.54 J/m²). The dipole is unchecked. Where two metals' barriers were calculated to differ by 0.65 eV or more, the measured difference was typically a third of that, so a ranking of metals is the calculation's, and may not hold in real contacts. The 25 electron barriers that were calculated at 0.6 eV or less, with 1.5 eV or more for holes, were 0.5 eV too low on average. About a fifth of the library was added after this comparison: most of its magnets, ordered alloys and semimetals, every crystal of over 24 atoms, and those with Pr, Nd or a noble gas. Eleven electron barriers with those metals, seven of them Cr's, were then 0.77 eV off, or 0.43 without Cr on BN, which was 2.2 eV too low. Three more were stopped unfinished.", "properties": {"electron barrier": {"bar": "missed, with an error in a change of substrate of 0.63 eV, against a bar of 0.40 and 1.31 for predicting no change", "least_change_taken_as_resolved": "0.65 eV"}, "hole barrier": {"bar": "missed, with an error in a change of substrate of 0.80 eV, against a bar of 0.40 and 1.71 for predicting no change", "least_change_taken_as_resolved": "0.8 eV"}}, "failed": {"a barrier's change between two metals on one substrate": "an error of 0.44 eV, against a bar of 0.40 and 0.38 for predicting no change", "work of separation": "an error in a change of 1.04 J/m², against a bar of 0.45 and 0.54 for predicting no change"}}, "known_limit": "Against measurements of liquid metals on crystals with a gap, this method's works of separation did worse than predicting no change. They are those of ideal, clean faces, and can be many times the measured ones, above all on diamond, SiC and nitrides.", "warnings": ["Nothing tests how far the two crystals would react in time, or whether this interface could be grown. Other faces, endings or oxygen contents can give very different values."], "substrate": {"formula": "Ca2SnO4", "space_group": "Pbam", "lattice_lengths_A": [5.748, 9.68, 3.268], "face": "(010)", "cells_in_the_ending": 1, "outer_planes_before_relaxing": "O, Sn at 0.5 Å, O at 1.0 Å, CaO at 2.3 Å", "on_the_relaxed_bare_face": "each element's outermost atom lies at a depth of 0.0 Å for O, 0.6 Å for Sn and 2.2 Å for Ca", "hse06_gap_eV": 4.47, "r2scan_rvv10_gap_without_spin_orbit_coupling_eV": 3.46, "spin_orbit_coupling_included": true, "bare_ionisation_energy_eV": 7.91, "bare_electron_affinity_eV": 3.43}, "film": {"formula": "AuSn4", "space_group": "Ccce", "lattice_lengths_A": [6.533, 11.803, 6.516], "face": "(001)", "cells_in_the_ending": 1, "outer_planes_before_relaxing": "Sn₂, Au at 1.1 Å, Sn₂ at 2.2 Å", "on_the_relaxed_bare_face": "each element's outermost atom lies at a depth of 0.0 Å for Sn and 1.4 Å for Au", "note": "The lattice lengths are the unstrained crystal's, and the bare levels the strained film's.", "bare_work_function_eV": 4.41}, "fit": "1 cell of AuSn₄(001) on 2 of Ca₂SnO₄(010), with [100] along [001], in 37.6 Å² and 76 atoms; the film is strained by +0.1% and −2.6% in the plane and +1.4% along its normal", "values": {"electron_barrier_eV": 1.6, "hole_barrier_eV": 2.88, "work_of_separation_J_per_m2": 1.04, "shortest_distance_across_A": 2.08, "interface_dipole_eV": -0.62}, "standard_errors": {"electron_barrier_eV": 0.73, "hole_barrier_eV": 0.73, "interface_dipole_eV": 1.66, "shortest_distance_across_A": 0.05}, "definitions": {"electron_barrier_eV": "The substrate's conduction edge less the Fermi level.", "hole_barrier_eV": "The Fermi level less the substrate's valence edge.", "work_of_separation_J_per_m2": "The energy to part the interface into two relaxed slabs, with the film still strained.", "shortest_distance_across_A": "The shortest distance between an atom of the substrate and one of the film.", "interface_dipole_eV": "How far joining raises the film's levels against the substrate's, from where a common vacuum level puts them.", "standard_errors": "Rough allowances for tied endings, a field in a slab, charge in r²SCAN's bands or a semimetal's gap on the k-mesh. They aren't statistical, and leave out the method's own error."}, "search": ["the learned potential PET-MAD, with D3's dispersion, relaxed 30 placings of 3 pairs of endings, and has a work of separation of 0.95 J/m² for this one", "Ca₂SnO₄ ends, before relaxing and in one cell of its face, in O, Sn at 0.5 Å, O at 1.0 Å, CaO at 2.3 Å", "AuSn₄ ends, before relaxing and in one cell of its face, in Sn₂, Au at 1.1 Å, Sn₂ at 2.2 Å"], "other_endings": ["in the same DFT with Ca₂SnO₄ ending in CaO, CaO at 1.3 Å, O at 2.6 Å, which ranks 0.01 J/m² behind: electron barrier 0.13 eV, hole barrier 4.34 eV, dipole +2.70 eV and work of separation 1.03 J/m², with a bare ionisation energy of 6.04 eV for Ca₂SnO₄ and Sn–O nearest across (its joined cell's furthest atom, of Sn, moved 2.69 Å; less sure, for a field in a slab and a rearranged joined cell)", "in the same DFT with Ca₂SnO₄ ending in CaO, O at 1.4 Å, Sn at 1.9 Å, O at 2.3 Å, which ranks 0.26 J/m² behind: electron barrier 1.21 eV, hole barrier 3.27 eV, dipole +1.67 eV and work of separation 0.78 J/m², with a bare ionisation energy of 6.00 eV for Ca₂SnO₄ and Sn–O nearest across (its joined cell's furthest atom, of Sn, moved 0.39 Å)", "another pair of endings ties with the first, in this ranking or in the potential's alone, so its values could have come first"], "bonding": "shortest distance across 2.08 Å (Sn–O, the film's atom first); contacts within 1.17 times their covalent radii and 0.7 Å of both atoms' shortest: Sn–O 2.7 per nm² at 2.08 Å, Sn–Sn 2.7 per nm² at 2.83 Å", "structure": {"cell_A": [[-6.536, 0.0, 0.0], [-3.268, -5.748, 0.0], [0.0, 0.0, 46.08]], "symbols": "Ca O O Ca O Sn O Ca O O Ca O Sn O Ca O O Ca O Sn O Ca O O Ca O Sn O Ca O O Ca O Sn O Ca O O Ca O Sn O Ca O O Ca O Sn O Ca O O Ca O Sn O Sn Sn Au Sn Sn Sn Sn Au Sn Sn Sn Sn Au Sn Sn Sn Sn Au Sn Sn", "substrate_atoms": 56, "positions_from_the_learned_potential_A": [[-6.54, -3.57, 7.1], [-4.9, -5.04, 7.09], [-4.9, -2.16, 8.07], [-6.54, -0.45, 8.22], [-6.54, -4.19, 9.54], [-4.9, -2.89, 9.98], [-6.54, -1.58, 10.45], [-6.54, -5.35, 11.74], [-4.9, -3.66, 11.85], [-4.9, -0.79, 12.95], [-6.54, -2.47, 13.06], [-6.54, -4.44, 14.34], [-1.63, 0.0, 14.82], [-6.54, -1.31, 15.29], [-6.54, -3.28, 16.58], [-4.9, -4.96, 16.69], [-4.9, -2.09, 17.79], [-6.54, -0.4, 17.9], [-6.54, -4.18, 19.18], [-4.9, -2.87, 19.66], [-6.55, -1.57, 20.12], [-6.52, -5.35, 21.36], [-4.9, -3.66, 21.53], [-4.92, -0.81, 22.5], [-6.54, -2.46, 22.72], [-6.58, -4.4, 23.9], [-4.95, -5.65, 24.51], [-6.41, -1.17, 25.07], [-3.27, -3.57, 7.1], [-8.17, -5.04, 7.09], [-1.63, -2.16, 8.07], [-3.27, -0.45, 8.22], [-3.27, -4.19, 9.54], [-8.17, -2.89, 9.98], [-3.27, -1.58, 10.45], [-3.27, -5.35, 11.74], [-8.17, -3.66, 11.85], [-1.63, -0.79, 12.95], [-3.27, -2.47, 13.06], [-3.27, -4.44, 14.34], [-4.9, 0.0, 14.82], [-3.27, -1.31, 15.29], [-3.27, -3.28, 16.58], [-8.17, -4.96, 16.69], [-1.63, -2.09, 17.79], [-3.27, -0.4, 17.9], [-3.27, -4.18, 19.18], [-8.17, -2.87, 19.66], [-3.26, -1.57, 20.11], [-3.28, -5.33, 21.36], [-8.17, -3.66, 21.53], [-1.61, -0.78, 22.69], [-3.26, -2.47, 22.82], [-3.21, -4.5, 23.96], [-8.13, -5.68, 24.28], [-3.37, -1.17, 24.9], [-2.98, -1.28, 38.96], [-8.62, -4.66, 38.99], [-0.9, -0.08, 37.65], [-5.14, -1.59, 36.93], [-6.47, -4.33, 36.94], [-2.05, -1.6, 35.64], [-3.04, -4.32, 35.63], [-4.18, -0.09, 34.61], [-6.38, -1.58, 33.53], [-5.24, -4.34, 33.53], [-3.11, -1.58, 32.39], [-8.51, -4.34, 32.4], [-0.94, -0.08, 31.25], [-5.29, -1.58, 30.39], [-6.35, -4.3, 30.32], [-1.88, -1.57, 28.89], [-3.16, -4.31, 28.98], [-4.22, -0.1, 28.29], [-6.02, -1.73, 27.05], [-5.39, -4.57, 27.09]], "relaxed_positions_A": [[-6.54, -3.57, 7.1], [-4.9, -5.04, 7.09], [-4.9, -2.16, 8.07], [-6.54, -0.45, 8.22], [-6.54, -4.19, 9.54], [-4.9, -2.89, 9.98], [-6.54, -1.58, 10.45], [-6.54, -5.35, 11.74], [-4.9, -3.66, 11.85], [-4.9, -0.79, 12.95], [-6.54, -2.47, 13.06], [-6.54, -4.44, 14.34], [-1.63, 0.0, 14.82], [-6.54, -1.31, 15.29], [-6.54, -3.28, 16.58], [-4.9, -4.96, 16.69], [-4.9, -2.09, 17.79], [-6.54, -0.4, 17.9], [-6.54, -4.18, 19.18], [-4.9, -2.87, 19.66], [-6.55, -1.57, 20.13], [-6.52, -5.35, 21.38], [-4.9, -3.66, 21.53], [-4.92, -0.82, 22.51], [-6.54, -2.47, 22.71], [-6.59, -4.42, 23.88], [-4.95, -5.64, 24.51], [-6.43, -1.19, 25.07], [-3.27, -3.57, 7.1], [-8.17, -5.04, 7.09], [-1.63, -2.16, 8.07], [-3.27, -0.45, 8.22], [-3.27, -4.19, 9.54], [-8.17, -2.89, 9.98], [-3.27, -1.58, 10.45], [-3.27, -5.35, 11.74], [-8.17, -3.66, 11.85], [-1.63, -0.79, 12.95], [-3.27, -2.47, 13.06], [-3.27, -4.44, 14.34], [-4.9, 0.0, 14.82], [-3.27, -1.31, 15.29], [-3.27, -3.28, 16.58], [-8.17, -4.96, 16.69], [-1.63, -2.09, 17.79], [-3.27, -0.4, 17.9], [-3.27, -4.18, 19.18], [-8.17, -2.87, 19.66], [-3.26, -1.57, 20.11], [-3.28, -5.34, 21.38], [-8.18, -3.66, 21.52], [-1.61, -0.78, 22.69], [-3.26, -2.48, 22.83], [-3.21, -4.5, 23.96], [-8.13, -5.69, 24.3], [-3.36, -1.17, 24.9], [-2.99, -1.32, 38.96], [-8.62, -4.71, 38.98], [-0.9, -0.12, 37.65], [-5.15, -1.63, 36.93], [-6.47, -4.37, 36.94], [-2.05, -1.64, 35.64], [-3.04, -4.36, 35.63], [-4.18, -0.13, 34.61], [-6.39, -1.62, 33.52], [-5.25, -4.38, 33.53], [-3.12, -1.62, 32.39], [-8.51, -4.38, 32.4], [-0.94, -0.12, 31.24], [-5.26, -1.6, 30.37], [-6.36, -4.3, 30.33], [-1.9, -1.53, 28.87], [-3.16, -4.33, 28.99], [-4.22, -0.07, 28.26], [-6.04, -1.72, 27.04], [-5.37, -4.52, 27.07]], "largest_force_eV_per_A": 0.07}, "run_times": ["structure search with the learned potential PET-MAD and D3 (76 atoms): 211 s on 16 vCPUs (AMD EPYC).", "r²SCAN+rVV10 potentials and edges of a bulk crystal in our DFT code (14 atoms): 17 s on 16 vCPUs (Intel Xeon).", "HSE06 band edges of a bulk crystal in our DFT code (14 atoms): 13 s on 16 vCPUs (AMD EPYC).", "r²SCAN+rVV10 relaxation of a slab in our DFT code, 7 runs (20 to 76 atoms): 52 to 449 s each on 16 vCPUs (AMD EPYC, Intel Xeon).", "r²SCAN+rVV10 single point of a slab in our DFT code, 7 runs (20 to 76 atoms): 50 to 464 s each on 16 vCPUs (Intel Xeon)."]}